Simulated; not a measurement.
{"formula": "Bi2ZnO4", "space_group": "C2/m", "property": "infrared spectrum", "method": {"name": "r²SCAN+rVV10, from the harmonic vibrations at Γ and the Born charges, with the response to a field in r²SCAN", "program": "dft", "known_error": "In our tests of r²SCAN on 200 measured infrared and Raman lines of 41 crystals, half of the frequencies were within 1.6% and nine in ten within 7%, soft ones worst, but no intensity was compared with a measurement."}, "notes": ["By symmetry, the optical modes are 12Ag + 6Bg, seen in Raman spectra alone; and 7Au + 14Bu, seen in infrared spectra alone.", "Only a few kinds of bond are examined in naming a mode's motion, so it may also stretch others.", "The lines are at their harmonic, transverse frequencies, and a negative one is imaginary. Stability away from Γ wasn't calculated. Intensities are areas, averaged over directions and for a mole of the formula as it's written. A relative one has the largest as 100, and is null where symmetry forbids the line. Brackets give the direction of the field that is absorbed. Only the main shares of the kinetic energy are given.", "The values leave out spin–orbit coupling.", "The remaining notes are on the crystal's structure and ground state.", "The gap of an oxide of Zn, Cd, In or tetravalent Sn in r²SCAN+rVV10 is often half the real one.", "With spin–orbit coupling a gap in r²SCAN+rVV10 is usually too narrow, so it needn't be nearer the real one than the gap without."], "caution": "Some of these results are doubtful; see the notes after them.", "values": {"infrared_active_lines": 21, "strongest_line_cm-1": 115, "its_intensity_km_per_mol": 1226, "total_intensity_km_per_mol": 5838, "highest_polar_longitudinal_frequency_cm-1": 592, "lines": [{"frequency_cm-1": -8, "symmetry": "Au (∥ b)", "relative_intensity": 2, "raman_active": false, "kinetic_energy": "Bi 74%, Zn 17%"}, {"frequency_cm-1": 34, "symmetry": "Bu (⊥ b)", "relative_intensity": 0, "raman_active": false, "kinetic_energy": "Bi 73%"}, {"frequency_cm-1": 35, "symmetry": "Au (∥ b)", "relative_intensity": 31, "raman_active": false, "kinetic_energy": "Zn 69%, O 25%", "motion": "stretches Zn–O"}, {"frequency_cm-1": 39, "symmetry": "Bg", "relative_intensity": null, "raman_active": true, "kinetic_energy": "Bi 98%"}, {"frequency_cm-1": 46, "symmetry": "Bg", "relative_intensity": null, "raman_active": true, "kinetic_energy": "Bi 98%"}, {"frequency_cm-1": 51, "symmetry": "Bu (⊥ b)", "relative_intensity": 0, "raman_active": false, "kinetic_energy": "Bi 79%"}, {"frequency_cm-1": 77, "symmetry": "Au (∥ b)", "relative_intensity": 18, "raman_active": false, "kinetic_energy": "Zn 85%", "motion": "stretches Zn–O"}, {"frequency_cm-1": 83, "symmetry": "Ag", "relative_intensity": null, "raman_active": true, "kinetic_energy": "Bi 96%"}, {"frequency_cm-1": 96, "symmetry": "Ag", "relative_intensity": null, "raman_active": true, "kinetic_energy": "Bi 96%"}, {"frequency_cm-1": 115, "symmetry": "Au (∥ b)", "relative_intensity": 100, "raman_active": false, "kinetic_energy": "O 67%, Bi 19%"}, {"frequency_cm-1": 121, "symmetry": "Au (∥ b)", "relative_intensity": 61, "raman_active": false, "kinetic_energy": "O 79%, Bi 17%"}, {"frequency_cm-1": 131, "symmetry": "Bu (⊥ b)", "relative_intensity": 8, "raman_active": false, "kinetic_energy": "Zn 84%"}, {"frequency_cm-1": 133, "symmetry": "Bu (⊥ b)", "relative_intensity": 5, "raman_active": false, "kinetic_energy": "Zn 73%, Bi 20%"}, {"frequency_cm-1": 134, "symmetry": "Ag", "relative_intensity": null, "raman_active": true, "kinetic_energy": "Bi 87%"}, {"frequency_cm-1": 144, "symmetry": "Ag", "relative_intensity": null, "raman_active": true, "kinetic_energy": "Bi 92%"}, {"frequency_cm-1": 154, "symmetry": "Bu (⊥ b)", "relative_intensity": 17, "raman_active": false, "kinetic_energy": "O 53%, Zn 42%", "motion": "stretches Zn–O"}, {"frequency_cm-1": 177, "symmetry": "Bu (⊥ b)", "relative_intensity": 56, "raman_active": false, "kinetic_energy": "O 50%, Zn 43%", "motion": "stretches Zn–O"}, {"frequency_cm-1": 240, "symmetry": "Ag", "relative_intensity": null, "raman_active": true, "kinetic_energy": "O 90%", "motion": "stretches Zn–O"}, {"frequency_cm-1": 267, "symmetry": "Bu (⊥ b)", "relative_intensity": 18, "raman_active": false, "kinetic_energy": "O 47%, Zn 34%, Bi 19%"}, {"frequency_cm-1": 270, "symmetry": "Ag", "relative_intensity": null, "raman_active": true, "kinetic_energy": "O 95%", "motion": "stretches Zn–O"}, {"frequency_cm-1": 279, "symmetry": "Bu (⊥ b)", "relative_intensity": 11, "raman_active": false, "kinetic_energy": "O 43%, Zn 36%, Bi 20%"}, {"frequency_cm-1": 279, "symmetry": "Bg", "relative_intensity": null, "raman_active": true, "kinetic_energy": "O 100%", "motion": "stretches Zn–O"}, {"frequency_cm-1": 311, "symmetry": "Bg", "relative_intensity": null, "raman_active": true, "kinetic_energy": "O 99%", "motion": "stretches Zn–O"}, {"frequency_cm-1": 355, "symmetry": "Bg", "relative_intensity": null, "raman_active": true, "kinetic_energy": "O 98%"}, {"frequency_cm-1": 362, "symmetry": "Bg", "relative_intensity": null, "raman_active": true, "kinetic_energy": "O 98%"}, {"frequency_cm-1": 370, "symmetry": "Ag", "relative_intensity": null, "raman_active": true, "kinetic_energy": "O 96%"}, {"frequency_cm-1": 383, "symmetry": "Bu (⊥ b)", "relative_intensity": 27, "raman_active": false, "kinetic_energy": "O 84%", "motion": "stretches Zn–O"}, {"frequency_cm-1": 392, "symmetry": "Au (∥ b)", "relative_intensity": 20, "raman_active": false, "kinetic_energy": "O 99%"}, {"frequency_cm-1": 394, "symmetry": "Au (∥ b)", "relative_intensity": 6, "raman_active": false, "kinetic_energy": "O 99%"}, {"frequency_cm-1": 396, "symmetry": "Bu (⊥ b)", "relative_intensity": 31, "raman_active": false, "kinetic_energy": "O 91%"}, {"frequency_cm-1": 416, "symmetry": "Ag", "relative_intensity": null, "raman_active": true, "kinetic_energy": "O 95%"}, {"frequency_cm-1": 438, "symmetry": "Bu (⊥ b)", "relative_intensity": 14, "raman_active": false, "kinetic_energy": "O 94%", "motion": "stretches Zn–O"}, {"frequency_cm-1": 458, "symmetry": "Ag", "relative_intensity": null, "raman_active": true, "kinetic_energy": "O 99%"}, {"frequency_cm-1": 479, "symmetry": "Ag", "relative_intensity": null, "raman_active": true, "kinetic_energy": "O 99%"}, {"frequency_cm-1": 492, "symmetry": "Bu (⊥ b)", "relative_intensity": 15, "raman_active": false, "kinetic_energy": "O 87%", "motion": "stretches Zn–O"}, {"frequency_cm-1": 493, "symmetry": "Ag", "relative_intensity": null, "raman_active": true, "kinetic_energy": "O 98%"}, {"frequency_cm-1": 512, "symmetry": "Ag", "relative_intensity": null, "raman_active": true, "kinetic_energy": "O 98%", "motion": "stretches Zn–O"}, {"frequency_cm-1": 517, "symmetry": "Bu (⊥ b)", "relative_intensity": 33, "raman_active": false, "kinetic_energy": "O 96%"}, {"frequency_cm-1": 584, "symmetry": "Bu (⊥ b)", "relative_intensity": 2, "raman_active": false, "kinetic_energy": "O 90%"}]}, "structure": {"cell": {"a": 10.201, "b": 3.371, "c": 13.038, "beta": 112.34}, "sites": [["Bi", "4i", 0.2123, 0, 0.3657], ["Bi", "4i", 0.3422, 0, 0.1346], ["Zn", "2a", 0, 0, 0], ["Zn", "2c", 0, 0, 0.5], ["O", "4i", 0.0098, 0, 0.8529], ["O", "4i", 0.1547, 0, 0.6522], ["O", "4i", 0.3411, 0, 0.9696], ["O", "4i", 0.3744, 0, 0.53]], "relaxed_in": "r²SCAN+rVV10", "starting_structure": "a guess, made by putting other elements into a structure that a learned potential had relaxed, and scaling its cell"}, "ground_state": {"method": "r²SCAN+rVV10", "program": "dft", "energy_above_hull_meV_per_atom": 84, "magnetic_order": "none"}, "notes_on_the_results": {"notes": ["The Born charges, as means over directions and each element's atoms, are 3.95 for Bi, 2.39 for Zn and −2.57 for O. A line's dipole needn't follow from the mean Born charges, since their principal values run from 2.87 to 5.37 for Bi, from 1.44 to 3.24 for Zn and from −3.61 to −1.57 for O.", "The lowest vibration at Γ, at 8i cm⁻¹, is too near zero to tell whether the crystal would distort.", "The remaining notes are on the crystal's structure and ground state.", "The crystal's relaxation moved far from the starting structure.", "Another structure of this formula, one built by analogy with a form of ZnSb₂O₄, in space group P4_2/mbc, lies 30 meV per atom below the crystal."]}, "run_times": {"this_property": ["r²SCAN+rVV10 finite-difference Γ-point phonons with their ground state (14 atoms, 80 k-points): 1.8 min on 16 vCPUs (AMD EPYC).", "r²SCAN DFPT permittivity and Born charges with their ground state (14 atoms, 80 k-points, further k-points of its own for the field's response): 23 s on 16 vCPUs (AMD EPYC).", "Together these used 35 vCPU-minutes."]}}